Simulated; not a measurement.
{"material": "Ia-3 La₂O₃(110) on Fm-3m ScN(100)", "family": "junctions of semiconductors and insulators", "design": {"substrate": "ScN", "film": "La2O3 Ia-3", "fit": 1}, "method": "One abrupt interface between two stoichiometric slabs in vacuum, at 0 K, with the film strained to the substrate. Indices are on the axes of each space group's standard setting. Each crystal was relaxed beforehand in r²SCAN+rVV10 in VASP. The learned potential PET-MAD ranked its faces and endings, and with D3 chose the arrangement, and but for magnetic metals and some other magnets set the film's thinning and inner displacements and each slab's far face, which DFT holds as they are. r²SCAN+rVV10 in our DFT code (PAW, 480 eV, dipole correction) relaxed up to 6 Å on each side of the interface, and the same atoms of each slab alone, for up to three pairs of endings. The values are those of the pair with the highest work of separation less the cost of its two cuts, which is the potential's less what the bare slabs gain in DFT. Band edges are those of the unstrained bulk crystals in HSE06, plus any spin–orbit shift from r²SCAN in VASP, lined up by the atoms' potentials in each slab's middle, and followed to the interface along any field there.", "check_against_measurements": {"summary": "The valence offsets were compared with published measurements on 103 pairs, whatever face was measured, and the conduction offsets on 40, many of them derived from measured gaps. They were 0.91 and 0.93 eV off (root mean square). Half of the valence offsets were within 0.38 eV, but 19 missed by over 1 eV, and the worst by 3.9 eV. Sorted afterwards, those with a face that is said to be made neutral by a partly filled plane, or with a warning of a field, did no better than predicting no change, and those with a gap of over 6 eV were about 1.2 eV off. The work and the dipole are unchecked. About a fifth of the library was added after this comparison: most of its magnets, ordered alloys and semimetals, every crystal of over 24 atoms, and those with Pr, Nd or a noble gas.", "properties": {"valence offset": {"bar": "missed, with a mean error in a change of 0.92 eV, against a bar of 0.35 and 1.76 for predicting no change", "least_change_taken_as_resolved": "0.95 eV"}, "conduction offset": {"bar": "missed, with a mean error in a change of 0.70 eV, against a bar of 0.35 and 1.42 for predicting no change", "least_change_taken_as_resolved": "0.95 eV"}}}, "known_limit": "Our DFT code often warns that a k-mesh, which is shifted off Γ, lacks the crystal's symmetry. For 107 bulk crystals with that warning, the HSE06 gaps were within 0.1 eV of VASP's. Its effect on the slabs is untested.", "warnings": ["Only those faces of La₂O₃ that have small cells were tried, so it may have one of lower energy.", "Nothing tests how far the two crystals would react in time, or whether this interface could be grown. Other faces, endings or oxygen contents can give very different values."], "substrate": {"formula": "ScN", "space_group": "Fm-3m", "lattice_lengths_A": [4.503, 4.503, 4.503], "face": "(100)", "cells_in_the_ending": 1, "outer_planes_before_relaxing": "ScN, ScN at 2.3 Å", "on_the_relaxed_bare_face": "each element's outermost atom lies at a depth of 0.0 Å for N and 0.0 Å for Sc", "hse06_gap_eV": 0.92, "r2scan_rvv10_gap_without_spin_orbit_coupling_eV": 0.32, "spin_orbit_coupling_included": false, "bare_ionisation_energy_eV": 4.22, "bare_electron_affinity_eV": 3.3}, "film": {"formula": "La2O3", "space_group": "Ia-3", "lattice_lengths_A": [11.335, 11.335, 11.335], "face": "(110)", "cells_in_the_ending": 1, "outer_planes_before_relaxing": "La₃O₄, LaO₂ at 0.4 Å, LaO₃ at 2.0 Å, La₃O₃ at 2.4 Å", "on_the_relaxed_bare_face": "each element's outermost atom lies at a depth of 0.0 Å for La and 0.0 Å for O", "note": "The lattice lengths are the unstrained crystal's, and the bare levels the strained film's.", "hse06_gap_eV": 4.91, "r2scan_rvv10_gap_without_spin_orbit_coupling_eV": 3.78, "spin_orbit_coupling_included": true, "bare_ionisation_energy_eV": 5.08, "bare_electron_affinity_eV": 0.17}, "fit": "1 cell of La₂O₃(110) on 9 of ScN(100), with [1-11] along [011], in 91.3 Å² and 280 atoms; the film is strained by +3.2% and −2.7% in the plane and −0.2% along its normal", "values": {"valence_offset_eV": -2.37, "conduction_offset_eV": 1.62, "work_of_separation_J_per_m2": 0.87, "shortest_distance_across_A": 2.12, "interface_dipole_eV": -1.51, "alignment": "straddling (type I), with the lower conduction edge in ScN and the higher valence edge in ScN"}, "standard_errors": {}, "definitions": {"valence_offset_eV": "The film's valence edge less the substrate's.", "conduction_offset_eV": "The film's conduction edge less the substrate's.", "work_of_separation_J_per_m2": "The energy to part the interface into two relaxed slabs, with the film still strained.", "shortest_distance_across_A": "The shortest distance between an atom of the substrate and one of the film.", "interface_dipole_eV": "How far joining raises the film's levels against the substrate's, from where a common vacuum level puts them."}, "search": ["the learned potential PET-MAD, with D3's dispersion, relaxed 32 placings of 2 pairs of endings, and has a work of separation of 1.03 J/m² for this one", "ScN ends, before relaxing and in one cell of its face, in ScN, ScN at 2.3 Å", "La₂O₃ ends, before relaxing and in one cell of its face, in La₃O₄, LaO₂ at 0.4 Å, LaO₃ at 2.0 Å, La₃O₃ at 2.4 Å"], "other_endings": ["in the same DFT with La₂O₃ ending in LaO₃, La₃O₃ at 0.4 Å, La₃O₄ at 2.2 Å, LaO₂ at 2.5 Å, which ranks 0.05 J/m² behind: valence offset −2.45 eV, conduction offset +1.53 eV, dipole −1.45 eV and work of separation 0.81 J/m², with a bare ionisation energy of 5.23 eV for La₂O₃ and O–Sc nearest across (its joined cell's furthest atom, of O, moved 1.96 Å; less sure, for a rearranged joined cell)"], "bonding": "shortest distance across 2.12 Å (O–Sc, the film's atom first); contacts within 1.17 times their covalent radii and 0.7 Å of both atoms' shortest: O–Sc 4.4 per nm² at 2.12–2.69 Å, La–N 5.5 per nm² at 2.61–3.09 Å, La–Sc 3.3 per nm² at 3.13–3.23 Å", "structure": {"cell_A": [[-9.553, 0.0, 0.0], [-3.184, -9.553, 0.0], [0.0, 0.0, 53.76]], "symbols": "Sc N Sc N Sc N Sc N Sc N Sc N Sc N Sc N Sc N Sc N Sc N Sc N Sc N Sc N Sc N Sc N Sc N Sc N Sc N Sc N Sc N Sc N Sc N Sc N Sc N Sc N Sc N Sc N Sc N Sc N Sc N Sc N Sc N Sc N Sc N Sc N Sc N Sc N Sc N Sc N Sc N Sc N Sc N Sc N Sc N Sc N Sc N Sc N Sc N Sc N Sc N Sc N Sc N Sc N Sc N Sc N Sc N Sc N Sc N Sc N Sc N Sc N Sc N Sc N Sc N Sc N Sc N Sc N Sc N Sc N Sc N Sc N Sc N Sc N Sc N Sc N Sc N Sc N Sc N Sc N Sc N Sc N Sc N Sc N Sc N Sc N Sc N Sc N Sc N Sc N O La O O La La O O La O La O O O La La O O O La O La O O La La O O La O La O O O La La O O O La O La O O La La O O La O La O O O La La O O O La O La O O La La O O La O La O O O La La O O O La O La O O La La O O La O La O O O La La O O O La", "substrate_atoms": 180, "positions_from_the_learned_potential_A": [[-7.96, -4.78, 6.59], [-9.55, -6.37, 6.56], [-9.55, -6.37, 8.76], [-7.96, -4.78, 8.74], [-7.96, -4.78, 10.98], [-9.55, -6.37, 10.98], [-9.55, -6.37, 13.23], [-7.96, -4.78, 13.23], [-7.96, -4.78, 15.48], [-9.55, -6.37, 15.48], [-9.55, -6.37, 17.73], [-7.96, -4.78, 17.73], [-7.96, -4.78, 19.99], [-9.55, -6.37, 19.99], [-9.55, -6.37, 22.21], [-7.96, -4.77, 22.2], [-8.0, -4.77, 24.44], [-9.54, -6.35, 24.43], [-9.45, -6.35, 26.94], [-7.92, -4.71, 26.64], [-7.96, -1.59, 6.59], [-9.55, -3.19, 6.56], [-9.55, -3.18, 8.76], [-7.96, -1.59, 8.74], [-7.96, -1.59, 10.98], [-9.55, -3.18, 10.98], [-9.55, -3.18, 13.23], [-7.96, -1.59, 13.23], [-7.96, -1.59, 15.48], [-9.55, -3.18, 15.48], [-9.55, -3.18, 17.73], [-7.96, -1.59, 17.73], [-7.96, -1.59, 19.99], [-9.55, -3.18, 19.99], [-9.56, -3.19, 22.19], [-7.96, -1.59, 22.2], [-7.96, -1.62, 24.41], [-9.56, -3.2, 24.43], [-9.64, -3.14, 26.56], [-7.98, -1.63, 26.62], [-4.78, -4.78, 6.59], [-6.37, -6.37, 6.56], [-6.37, -6.37, 8.76], [-4.78, -4.78, 8.74], [-4.78, -4.78, 10.98], [-6.37, -6.37, 10.98], [-6.37, -6.37, 13.23], [-4.78, -4.78, 13.23], [-4.78, -4.78, 15.48], [-6.37, -6.37, 15.48], [-6.37, -6.37, 17.73], [-4.78, -4.78, 17.73], [-4.78, -4.78, 19.99], [-6.37, -6.37, 19.99], [-6.37, -6.37, 22.19], [-4.78, -4.78, 22.2], [-4.75, -4.79, 24.42], [-6.37, -6.37, 24.45], [-6.38, -6.32, 26.52], [-4.77, -4.8, 26.59], [-4.78, -1.59, 6.59], [-6.37, -3.19, 6.56], [-6.37, -3.18, 8.76], [-4.78, -1.59, 8.74], [-4.78, -1.59, 10.98], [-6.37, -3.18, 10.98], [-6.37, -3.18, 13.23], [-4.78, -1.59, 13.23], [-4.78, -1.59, 15.48], [-6.37, -3.18, 15.48], [-6.37, -3.18, 17.73], [-4.78, -1.59, 17.73], [-4.78, -1.59, 19.99], [-6.37, -3.18, 19.99], [-6.37, -3.19, 22.21], [-4.78, -1.59, 22.21], [-4.77, -1.58, 24.41], [-6.35, -3.17, 24.44], [-6.3, -3.21, 26.6], [-4.8, -1.55, 26.68], [-7.96, -7.96, 6.59], [-6.37, -0.0, 6.56], [-9.55, -9.55, 8.76], [-7.96, -7.96, 8.74], [-7.96, -7.96, 10.98], [-6.37, 0.0, 10.98], [-9.55, -9.55, 13.23], [-7.96, -7.96, 13.23], [-7.96, -7.96, 15.48], [-9.55, -9.55, 15.48], [-6.37, 0.0, 17.73], [-7.96, -7.96, 17.73], [-7.96, -7.96, 19.99], [-6.37, 0.0, 19.99], [-9.56, -9.55, 22.19], [-7.96, -7.96, 22.21], [-7.96, -7.95, 24.45], [-9.55, -9.55, 24.42], [-9.62, -9.51, 26.49], [-7.96, -7.96, 26.71], [-11.15, -4.78, 6.59], [-3.18, -6.37, 6.56], [-3.18, -6.37, 8.76], [-1.59, -4.78, 8.74], [-1.59, -4.78, 10.98], [-3.18, -6.37, 10.98], [-3.18, -6.37, 13.23], [-1.59, -4.78, 13.23], [-1.59, -4.78, 15.48], [-3.18, -6.37, 15.48], [-3.18, -6.37, 17.73], [-11.15, -4.78, 17.73], [-1.59, -4.78, 19.99], [-3.18, -6.37, 19.99], [-3.18, -6.37, 22.2], [-1.6, -4.77, 22.21], [-11.13, -4.83, 24.46], [-3.17, -6.38, 24.44], [-3.17, -6.43, 26.74], [-1.64, -4.75, 26.73], [-1.59, -1.59, 6.59], [-3.18, -3.19, 6.56], [-3.18, -3.18, 8.76], [-1.59, -1.59, 8.74], [-1.59, -1.59, 10.98], [-3.18, -3.18, 10.98], [-3.18, -3.18, 13.23], [-1.59, -1.59, 13.23], [-1.59, -1.59, 15.48], [-3.18, -3.18, 15.48], [-3.18, -3.18, 17.73], [-1.59, -1.59, 17.73], [-1.59, -1.59, 19.99], [-3.18, -3.18, 19.99], [-3.18, -3.19, 22.2], [-1.59, -1.6, 22.19], [-1.61, -1.58, 24.4], [-3.2, -3.19, 24.45], [-3.19, -3.19, 26.56], [-1.6, -1.59, 26.51], [-4.78, -7.96, 6.59], [-3.18, -0.0, 6.56], [-6.37, -9.55, 8.76], [-4.78, -7.96, 8.74], [-4.78, -7.96, 10.98], [-3.18, 0.0, 10.98], [-6.37, -9.55, 13.23], [-4.78, -7.96, 13.23], [-4.78, -7.96, 15.48], [-6.37, -9.55, 15.48], [-3.18, 0.0, 17.73], [-4.78, -7.96, 17.73], [-4.78, -7.96, 19.99], [-3.18, 0.0, 19.99], [-6.37, -9.55, 22.2], [-4.78, -7.96, 22.21], [-4.77, -7.97, 24.43], [-6.38, -9.55, 24.44], [-3.15, -0.05, 26.7], [-4.8, -7.98, 26.68], [-11.15, -7.96, 6.59], [-9.55, -0.0, 6.56], [-12.73, -9.55, 8.76], [-11.15, -7.96, 8.74], [-11.15, -7.96, 10.98], [0.0, 0.0, 10.98], [-3.18, -9.55, 13.23], [-11.15, -7.96, 13.23], [-11.15, -7.96, 15.48], [-3.18, -9.55, 15.48], [-12.74, -9.55, 17.73], [-11.15, -7.96, 17.73], [-11.15, -7.96, 19.99], [-12.74, -9.55, 19.99], [-12.73, -9.55, 22.2], [-11.14, -7.96, 22.19], [-11.14, -7.91, 24.44], [-3.19, -9.55, 24.44], [-9.53, -0.04, 26.57], [-11.12, -8.01, 26.59], [-10.65, -6.23, 47.2], [-5.41, -4.0, 47.19], [-7.72, -3.86, 47.15], [-3.95, -9.08, 47.01], [-8.36, -6.2, 46.88], [-1.94, -1.44, 46.94], [-3.14, -3.48, 47.0], [-8.83, -8.49, 46.57], [-11.27, -8.4, 46.74], [-5.86, -6.1, 46.57], [-1.91, -4.9, 45.45], [-2.97, -0.37, 45.26], [-5.72, -2.88, 45.21], [-0.97, -2.53, 45.22], [-8.17, -2.93, 45.06], [-4.99, -7.75, 45.14], [-7.76, -0.5, 44.96], [-9.11, -5.26, 44.89], [-2.67, -7.21, 44.93], [-5.34, -0.42, 44.83], [-5.83, -6.26, 43.36], [-2.1, -1.64, 43.25], [-2.74, -4.09, 43.28], [-9.11, -8.34, 43.15], [-11.51, -8.65, 43.05], [-5.13, -3.91, 43.07], [-4.36, -8.97, 42.98], [-7.5, -3.67, 42.86], [-8.17, -6.12, 42.85], [-4.4, -1.53, 42.76], [-4.94, -7.3, 41.31], [-7.58, -0.57, 41.26], [-1.22, -2.44, 41.21], [-2.48, -7.23, 41.14], [-2.11, -4.79, 41.07], [-8.44, -9.55, 41.09], [-9.34, -5.19, 41.0], [-4.58, -4.91, 40.92], [-7.28, -7.44, 40.94], [-8.45, -2.82, 40.85], [-4.34, -1.43, 39.39], [-11.68, -8.81, 39.33], [-4.58, -8.65, 39.32], [-7.29, -4.03, 39.13], [-1.95, -1.5, 39.08], [-8.32, -6.27, 39.08], [-9.35, -8.51, 39.03], [-2.5, -3.9, 38.84], [-4.95, -3.73, 38.83], [-9.1, -1.56, 38.77], [-5.0, -0.17, 37.32], [-9.36, -5.1, 37.22], [-12.06, -7.64, 37.24], [-7.29, -7.35, 37.16], [-4.97, -7.76, 37.1], [-8.19, -2.99, 37.07], [-4.6, -5.32, 37.02], [-2.68, -0.55, 36.95], [-5.87, -2.43, 36.9], [-2.14, -5.25, 36.85], [-9.03, -1.46, 35.38], [-8.47, -6.42, 35.3], [-9.12, -8.88, 35.27], [-2.74, -3.58, 35.2], [-5.13, -3.89, 35.08], [-11.5, -8.66, 35.08], [-7.54, -4.19, 34.96], [-4.33, -8.44, 34.89], [-1.8, -1.35, 34.86], [-10.79, -6.31, 34.78], [-8.12, -2.5, 33.3], [-4.38, -5.38, 33.29], [-7.55, -7.28, 33.27], [-5.67, -2.48, 33.14], [-5.27, -0.06, 33.12], [-2.06, -4.76, 33.13], [-2.92, -0.43, 32.97], [-7.77, -0.07, 32.91], [-0.88, -2.64, 32.92], [-5.26, -7.64, 32.89], [-10.77, -6.23, 31.46], [-5.3, -4.16, 31.37], [-7.79, -4.01, 31.42], [-4.09, -8.81, 31.06], [-8.38, -6.4, 31.12], [-1.83, -1.54, 30.98], [-3.03, -3.61, 31.11], [-8.79, -8.77, 30.92], [-11.29, -8.57, 30.78], [-6.0, -6.38, 30.86], [-1.84, -4.94, 29.44], [-3.01, -0.28, 29.04], [-5.73, -3.12, 29.24], [-10.32, -2.82, 29.31], [-8.09, -3.16, 29.26], [-5.12, -7.76, 29.24], [-7.58, -0.9, 29.64], [-9.27, -5.83, 28.97], [-3.09, -6.79, 28.88], [-5.23, -0.91, 29.23]], "relaxed_positions_A": [[-7.96, -4.78, 6.59], [-9.55, -6.37, 6.56], [-9.55, -6.37, 8.76], [-7.96, -4.78, 8.74], [-7.96, -4.78, 10.98], [-9.55, -6.37, 10.98], [-9.55, -6.37, 13.23], [-7.96, -4.78, 13.23], [-7.96, -4.78, 15.48], [-9.55, -6.37, 15.48], [-9.55, -6.37, 17.73], [-7.96, -4.78, 17.73], [-7.96, -4.78, 19.99], [-9.55, -6.37, 19.99], [-9.55, -6.37, 22.23], [-7.95, -4.77, 22.22], [-7.99, -4.78, 24.48], [-9.54, -6.35, 24.45], [-9.44, -6.34, 27.01], [-7.91, -4.72, 26.7], [-7.96, -1.59, 6.59], [-9.55, -3.19, 6.56], [-9.55, -3.18, 8.76], [-7.96, -1.59, 8.74], [-7.96, -1.59, 10.98], [-9.55, -3.18, 10.98], [-9.55, -3.18, 13.23], [-7.96, -1.59, 13.23], [-7.96, -1.59, 15.48], [-9.55, -3.18, 15.48], [-9.55, -3.18, 17.73], [-7.96, -1.59, 17.73], [-7.96, -1.59, 19.99], [-9.55, -3.18, 19.99], [-9.56, -3.19, 22.22], [-7.96, -1.59, 22.23], [-7.96, -1.62, 24.44], [-9.56, -3.2, 24.47], [-9.64, -3.14, 26.61], [-7.98, -1.63, 26.68], [-4.78, -4.78, 6.59], [-6.37, -6.37, 6.56], [-6.37, -6.37, 8.76], [-4.78, -4.78, 8.74], [-4.78, -4.78, 10.98], [-6.37, -6.37, 10.98], [-6.37, -6.37, 13.23], [-4.78, -4.78, 13.23], [-4.78, -4.78, 15.48], [-6.37, -6.37, 15.48], [-6.37, -6.37, 17.73], [-4.78, -4.78, 17.73], [-4.78, -4.78, 19.99], [-6.37, -6.37, 19.99], [-6.37, -6.37, 22.22], [-4.78, -4.78, 22.22], [-4.75, -4.79, 24.46], [-6.37, -6.38, 24.48], [-6.36, -6.32, 26.57], [-4.77, -4.8, 26.63], [-4.78, -1.59, 6.59], [-6.37, -3.19, 6.56], [-6.37, -3.18, 8.76], [-4.78, -1.59, 8.74], [-4.78, -1.59, 10.98], [-6.37, -3.18, 10.98], [-6.37, -3.18, 13.23], [-4.78, -1.59, 13.23], [-4.78, -1.59, 15.48], [-6.37, -3.18, 15.48], [-6.37, -3.18, 17.73], [-4.78, -1.59, 17.73], [-4.78, -1.59, 19.99], [-6.37, -3.18, 19.99], [-6.37, -3.19, 22.23], [-4.77, -1.59, 22.23], [-4.77, -1.58, 24.45], [-6.35, -3.17, 24.47], [-6.3, -3.21, 26.67], [-4.79, -1.55, 26.73], [-7.96, -7.96, 6.59], [-6.37, -0.0, 6.56], [-9.55, -9.55, 8.76], [-7.96, -7.96, 8.74], [-7.96, -7.96, 10.98], [-6.37, 0.0, 10.98], [-9.55, -9.55, 13.23], [-7.96, -7.96, 13.23], [-7.96, -7.96, 15.48], [-9.55, -9.55, 15.48], [-6.37, 0.0, 17.73], [-7.96, -7.96, 17.73], [-7.96, -7.96, 19.99], [-6.37, 0.0, 19.99], [-9.56, -9.54, 22.21], [-7.96, -7.96, 22.23], [-7.96, -7.95, 24.48], [-9.55, -9.55, 24.46], [-9.61, -9.51, 26.53], [-7.95, -7.96, 26.74], [-11.15, -4.78, 6.59], [-3.18, -6.37, 6.56], [-3.18, -6.37, 8.76], [-1.59, -4.78, 8.74], [-1.59, -4.78, 10.98], [-3.18, -6.37, 10.98], [-3.18, -6.37, 13.23], [-1.59, -4.78, 13.23], [-1.59, -4.78, 15.48], [-3.18, -6.37, 15.48], [-3.18, -6.37, 17.73], [-11.15, -4.78, 17.73], [-1.59, -4.78, 19.99], [-3.18, -6.37, 19.99], [-3.18, -6.37, 22.23], [-1.6, -4.77, 22.23], [-11.13, -4.83, 24.5], [-3.17, -6.39, 24.46], [-3.16, -6.44, 26.8], [-1.64, -4.76, 26.79], [-1.59, -1.59, 6.59], [-3.18, -3.19, 6.56], [-3.18, -3.18, 8.76], [-1.59, -1.59, 8.74], [-1.59, -1.59, 10.98], [-3.18, -3.18, 10.98], [-3.18, -3.18, 13.23], [-1.59, -1.59, 13.23], [-1.59, -1.59, 15.48], [-3.18, -3.18, 15.48], [-3.18, -3.18, 17.73], [-1.59, -1.59, 17.73], [-1.59, -1.59, 19.99], [-3.18, -3.18, 19.99], [-3.18, -3.19, 22.22], [-1.59, -1.6, 22.21], [-1.61, -1.58, 24.44], [-3.2, -3.19, 24.48], [-3.19, -3.19, 26.62], [-1.59, -1.61, 26.55], [-4.78, -7.96, 6.59], [-3.18, -0.0, 6.56], [-6.37, -9.55, 8.76], [-4.78, -7.96, 8.74], [-4.78, -7.96, 10.98], [-3.18, 0.0, 10.98], [-6.37, -9.55, 13.23], [-4.78, -7.96, 13.23], [-4.78, -7.96, 15.48], [-6.37, -9.55, 15.48], [-3.18, 0.0, 17.73], [-4.78, -7.96, 17.73], [-4.78, -7.96, 19.99], [-3.18, 0.0, 19.99], [-6.37, -9.55, 22.23], [-4.78, -7.96, 22.23], [-4.77, -7.98, 24.47], [-6.37, -9.55, 24.46], [-3.16, -0.05, 26.77], [-4.8, -7.98, 26.74], [-11.15, -7.96, 6.59], [-9.55, -0.0, 6.56], [-12.73, -9.55, 8.76], [-11.15, -7.96, 8.74], [-11.15, -7.96, 10.98], [0.0, 0.0, 10.98], [-3.18, -9.55, 13.23], [-11.15, -7.96, 13.23], [-11.15, -7.96, 15.48], [-3.18, -9.55, 15.48], [-12.74, -9.55, 17.73], [-11.15, -7.96, 17.73], [-11.15, -7.96, 19.99], [-12.74, -9.55, 19.99], [-12.73, -9.55, 22.22], [-11.14, -7.97, 22.21], [-11.14, -7.92, 24.48], [-3.18, -9.56, 24.47], [-9.52, -0.05, 26.63], [-11.12, -8.02, 26.63], [-10.66, -6.21, 47.31], [-5.42, -3.97, 47.3], [-7.73, -3.83, 47.26], [-3.96, -9.05, 47.12], [-8.37, -6.17, 46.99], [-1.95, -1.42, 47.05], [-3.15, -3.46, 47.11], [-8.84, -8.47, 46.68], [-11.28, -8.37, 46.85], [-5.87, -6.08, 46.67], [-1.92, -4.87, 45.56], [-2.98, -0.34, 45.36], [-5.72, -2.85, 45.32], [-0.98, -2.5, 45.33], [-8.18, -2.9, 45.16], [-5.0, -7.72, 45.25], [-7.77, -0.48, 45.07], [-9.12, -5.24, 45.0], [-2.68, -7.18, 45.03], [-5.35, -0.4, 44.94], [-5.84, -6.23, 43.47], [-2.11, -1.61, 43.36], [-2.75, -4.07, 43.39], [-9.12, -8.31, 43.26], [-11.52, -8.62, 43.16], [-5.14, -3.88, 43.17], [-4.37, -8.94, 43.08], [-7.51, -3.64, 42.97], [-8.18, -6.1, 42.96], [-4.41, -1.51, 42.87], [-4.95, -7.27, 41.42], [-7.59, -0.54, 41.36], [-1.23, -2.41, 41.32], [-2.49, -7.21, 41.25], [-2.12, -4.76, 41.17], [-8.45, -9.52, 41.2], [-9.35, -5.16, 41.11], [-4.59, -4.88, 41.03], [-7.29, -7.41, 41.04], [-8.46, -2.79, 40.95], [-4.35, -1.41, 39.49], [-11.69, -8.79, 39.43], [-4.59, -8.63, 39.43], [-7.3, -4.0, 39.24], [-1.96, -1.47, 39.19], [-8.33, -6.24, 39.19], [-9.36, -8.49, 39.13], [-2.5, -3.87, 38.95], [-4.96, -3.71, 38.94], [-9.11, -1.54, 38.88], [-5.01, -0.15, 37.42], [-9.37, -5.08, 37.33], [-12.07, -7.62, 37.35], [-7.3, -7.33, 37.27], [-4.98, -7.73, 37.2], [-8.2, -2.96, 37.17], [-4.61, -5.29, 37.13], [-2.69, -0.52, 37.06], [-5.88, -2.4, 37.01], [-2.15, -5.22, 36.96], [-9.04, -1.43, 35.49], [-8.48, -6.39, 35.41], [-9.13, -8.85, 35.38], [-2.75, -3.55, 35.31], [-5.14, -3.86, 35.19], [-11.51, -8.64, 35.19], [-7.54, -4.16, 35.07], [-4.34, -8.42, 34.99], [-1.81, -1.32, 34.97], [-10.8, -6.28, 34.89], [-8.13, -2.47, 33.39], [-4.4, -5.35, 33.38], [-7.56, -7.25, 33.36], [-5.68, -2.46, 33.23], [-5.29, -0.02, 33.21], [-2.09, -4.73, 33.22], [-2.94, -0.41, 33.06], [-7.78, -0.04, 33.02], [-0.9, -2.62, 33.01], [-5.27, -7.63, 32.98], [-10.79, -6.2, 31.55], [-5.33, -4.12, 31.46], [-7.8, -3.99, 31.51], [-4.12, -8.8, 31.14], [-8.39, -6.36, 31.2], [-1.85, -1.53, 31.06], [-3.04, -3.61, 31.19], [-8.81, -8.73, 31.0], [-11.31, -8.54, 30.88], [-6.0, -6.35, 30.93], [-1.84, -4.93, 29.51], [-3.02, -0.28, 29.08], [-5.76, -3.09, 29.3], [-10.35, -2.81, 29.39], [-8.11, -3.14, 29.34], [-5.13, -7.75, 29.31], [-7.62, -0.91, 29.78], [-9.27, -5.81, 29.05], [-3.09, -6.81, 28.93], [-5.26, -0.87, 29.31]], "largest_force_eV_per_A": 0.05}, "run_times": ["structure search with the learned potential PET-MAD and D3 (280 atoms): 506 s on 16 vCPUs (AMD EPYC).", "r²SCAN+rVV10 potentials and edges of a bulk crystal in our DFT code, 2 runs (2 to 40 atoms): 3 to 14 s each on 16 vCPUs (AMD EPYC).", "HSE06 band edges of a bulk crystal in our DFT code (2 atoms): 4 s on 16 vCPUs (AMD EPYC).", "HSE06 band edges of a bulk crystal in our DFT code (40 atoms): 18 s on 60 vCPUs (AMD EPYC).", "r²SCAN+rVV10 relaxation of a slab in our DFT code, 5 runs (100 to 280 atoms): 94 to 2,036 s each on 16 vCPUs (Intel Xeon).", "r²SCAN+rVV10 single point of a slab in our DFT code, 2 runs (280 atoms): 264 to 284 s each on 60 vCPUs (Intel Xeon).", "r²SCAN+rVV10 single point of a slab in our DFT code, 3 runs (100 to 180 atoms): 88 to 210 s each on 16 vCPUs (Intel Xeon)."]}